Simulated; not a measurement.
{"series": "OH replaced by X (0.8 per nm²), on a rearranged form of amorphous Ta₂O₅ with OH", "what_changes": "the halogen X", "about": "These values are gathered from the members' own records, and the series may have further members that aren't given here. A pair of members is compared in the methods that have both. The methods disagree on it if two put it in opposite orders, each by more than any stated margin, and it's otherwise too close to tell if one is within that margin. Signs are counted likewise. A percentage is null where the mean size is within the margin. Agreement between methods doesn't show that they're right.", "quantities": [{"quantity": "the mean energy of OH(surface) + HX(g) → X(surface) + H₂O(g), in eV", "methods_and_checks": ["r²SCAN+rVV10, on the lowest structures that a search on learned potentials and DFT's relaxations found. A mean or a change counts from the starting surface. RPBE, rev-vdW-DF2 and HSE06 are single points on the r²SCAN+rVV10 structures and lattice, and of those only rev-vdW-DF2 has dispersion. The cell keeps the untreated lattice, so a modified layer can be strained. Energies have no zero-point, thermal or spin–orbit terms, and none is a barrier. These values haven't been checked against measurements. The starting surface is a rearranged form, which a search with nothing added found below the surface as it was first made."], "members": [{"member": "F", "note": "The added atoms lie on the surface, and break none of its back bonds.", "r²SCAN+rVV10": -0.51, "RPBE": -0.56, "rev-vdW-DF2": -0.49, "HSE06": -0.51}, {"member": "Cl", "note": "The added atoms lie on the surface, and break none of its back bonds.", "r²SCAN+rVV10": -0.26, "RPBE": -0.25, "rev-vdW-DF2": -0.24, "HSE06": -0.27}, {"member": "Br", "note": "The added atoms lie on the surface, and break none of its back bonds.", "r²SCAN+rVV10": -0.27, "RPBE": -0.21, "rev-vdW-DF2": -0.24, "HSE06": -0.26}], "agreement": {"margin": 0.03, "all methods": {"on_each_member's_sign": {"agree": 3, "disagree": 0}, "on_each_pair's_order": {"agree": 2, "disagree": 0, "too_close_to_tell": 1}}, "RPBE against r²SCAN+rVV10": {"on_each_member's_sign": {"agree": 3, "disagree": 0}, "on_each_pair's_order": {"agree": 2, "disagree": 0, "too_close_to_tell": 1}, "mean_difference": 0.00667, "mean_absolute_difference_as_percent_of_the_mean_size": 11.5, "mean_absolute_difference_in_changes_between_members_as_percent_of_their_mean_size": 44.0}, "rev-vdW-DF2 against r²SCAN+rVV10": {"on_each_member's_sign": {"agree": 3, "disagree": 0}, "on_each_pair's_order": {"agree": 2, "disagree": 0, "too_close_to_tell": 1}, "mean_difference": 0.0233, "mean_absolute_difference_as_percent_of_the_mean_size": 6.7, "mean_absolute_difference_in_changes_between_members_as_percent_of_their_mean_size": 4.0}, "HSE06 against r²SCAN+rVV10": {"on_each_member's_sign": {"agree": 3, "disagree": 0}, "on_each_pair's_order": {"agree": 2, "disagree": 0, "too_close_to_tell": 1}, "mean_difference": 0.0, "mean_absolute_difference_as_percent_of_the_mean_size": 1.9, "mean_absolute_difference_in_changes_between_members_as_percent_of_their_mean_size": 8.0}}}, {"quantity": "the rise of the vacuum level over the slab's inside, in eV", "methods_and_checks": ["r²SCAN+rVV10, on the lowest structures that a search on learned potentials and DFT's relaxations found. A mean or a change counts from the starting surface. RPBE, rev-vdW-DF2 and HSE06 are single points on the r²SCAN+rVV10 structures and lattice, and of those only rev-vdW-DF2 has dispersion. The cell keeps the untreated lattice, so a modified layer can be strained. Energies have no zero-point, thermal or spin–orbit terms, and none is a barrier. These values haven't been checked against measurements. The starting surface is a rearranged form, which a search with nothing added found below the surface as it was first made."], "members": [{"member": "F", "r²SCAN+rVV10": 0.26, "RPBE": 0.25, "rev-vdW-DF2": 0.26, "HSE06": 0.26}, {"member": "Cl", "r²SCAN+rVV10": -0.02, "RPBE": -0.01, "rev-vdW-DF2": -0.02, "HSE06": -0.02}, {"member": "Br", "r²SCAN+rVV10": 0.03, "RPBE": 0.04, "rev-vdW-DF2": 0.02, "HSE06": 0.03}], "agreement": {"margin": 0.03, "all methods": {"on_each_member's_sign": {"agree": 1, "disagree": 0, "too_close_to_tell": 2}, "on_each_pair's_order": {"agree": 3, "disagree": 0}}, "RPBE against r²SCAN+rVV10": {"on_each_member's_sign": {"agree": 1, "disagree": 0, "too_close_to_tell": 2}, "on_each_pair's_order": {"agree": 3, "disagree": 0}, "mean_difference": 0.00333, "mean_absolute_difference_as_percent_of_the_mean_size": 9.7, "mean_absolute_difference_in_changes_between_members_as_percent_of_their_mean_size": 7.1}, "rev-vdW-DF2 against r²SCAN+rVV10": {"on_each_member's_sign": {"agree": 1, "disagree": 0, "too_close_to_tell": 2}, "on_each_pair's_order": {"agree": 3, "disagree": 0}, "mean_difference": -0.00333, "mean_absolute_difference_as_percent_of_the_mean_size": 3.2, "mean_absolute_difference_in_changes_between_members_as_percent_of_their_mean_size": 3.6}, "HSE06 against r²SCAN+rVV10": {"on_each_member's_sign": {"agree": 1, "disagree": 0, "too_close_to_tell": 2}, "on_each_pair's_order": {"agree": 3, "disagree": 0}, "mean_difference": 0.0, "mean_absolute_difference_as_percent_of_the_mean_size": 0.0, "mean_absolute_difference_in_changes_between_members_as_percent_of_their_mean_size": 0.0}}}]}